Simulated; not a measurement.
{"formula": "Ba3V2S7", "space_group": "P6_3", "property": "magnetic ground state among collinear orders", "method": {"name": "r²SCAN+rVV10", "program": "dft", "known_error": "On insulators without a U in our tests, it told rightly whether a magnet has a net moment or is an antiferromagnet in 124 of 135, missed measured ordered moments by 0.4 μB on average, and gave an order to 9 of 22 that really have none. Its competing phases and elements may have used one too. Put on one zero, their energies agreed within 0.13 meV per atom in nine of ten, but about one magnetic run in fifty ended in another state."}, "notes": ["The moments are spins alone, and a site's is that within a sphere whose radius is about 0.4 of its atom's shortest bond.", "A label such as V1 counts that element's sites, in the structure's order."], "caution": "Some of these results are doubtful; see the notes after them.", "values": {"magnetic_order": "ferromagnetic", "kind_of_order_is_decided_in_this_method": false, "net_moment_μB_per_formula_unit": 2.0, "magnetisation_T": 0.073, "site_moments_μB": {"V1": 1.73, "S2": -0.03}, "list_of_orders_from_another_structure_or_filling": [{"order": "parallel spins", "energy_meV_per_magnetic_atom": 0}, {"order": "spins opposed in none of the V1–V1 pairs at 2.97 Å and half at 11.10 Å", "energy_meV_per_magnetic_atom": 0.1}, {"order": "spins opposed in half of the V1–V1 pairs at 2.97 Å and all at 11.10 Å", "energy_meV_per_magnetic_atom": 22}, {"order": "spins opposed in all of the V1–V1 pairs at 2.97 Å and none at 11.10 Å", "energy_meV_per_magnetic_atom": 55}]}, "structure": {"cell": {"a": 11.106, "c": 5.941}, "sites": [["Ba", "6c", 0.1264, 0.3655, 0], ["V", "2a", 0, 0, 0.239], ["V", "2b", "1/3", "2/3", 0.5666], ["S", "2b", "1/3", "2/3", 0.209], ["S", "6c", 0.0685, 0.2021, 0.4884], ["S", "6c", 0.1262, 0.5967, 0.6871]], "relaxed_in": "r²SCAN+rVV10", "starting_structure": "a guess, made by putting other elements into another crystal's structure, and relaxing or resizing it with learned potentials"}, "ground_state": {"method": "r²SCAN+rVV10", "program": "dft", "energy_above_hull_meV_per_atom": 0}, "notes_on_the_results": {"notes": ["By their coarse meshes of k-points, the list's energies can be several meV off.", "The runs in the list of orders had another structure, spin state or filling of the orbitals than the ground state, so their energies don't measure the coupling of its spins.", "The magnetic order is undecided, since the lowest states are too close to rank with confidence. One of them has opposed spins and no net moment, and the values are for another.", "This is the lowest state found from 16 collinear starts. The list's distances and energies, per magnetic atom, are from rougher runs with fewer k-points, on one structure close to the final one. With the two compared states relaxed and with the full k-points, the best other state lies 0.1 meV per magnetic atom higher. The atoms that count as magnetic here are half of the V.", "Parallel spins gain 27 meV per magnetic atom on leaving the crystal's symmetry, under which the electrons share a degenerate level's orbitals equally. That comes from filling some of those orbitals rather than others, together with the distortion, and mostly from the filling if the atoms hardly move.", "A distortion to a lower symmetry shifts atoms by up to 0.02 Å, which is averaged out in the structure that is given. Before that averaging, V1 has 6 S (3 at 2.46, 1 at 2.47 and 2 at 2.49 Å).", "Calculated moments can open a gap as narrow as this crystal's in one that is really a metal, as r²SCAN's do in TaSe₂, though a real gap may also be wider."]}}